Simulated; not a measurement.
{"series": "Wet etching by H₂O₂ with F⁻, as an oxidant, with 3 further water molecules: Ge–SiH₃, with H or OH on the centre", "what_changes": "the number of OH groups on the centre", "about": "These values are gathered from the members' own records, and the series may have further members that aren't given here. A pair of members is compared in the methods that have both. The methods disagree on it if two put it in opposite orders, each by more than any stated margin, and it's otherwise too close to tell if one is within that margin. Signs are counted likewise. A percentage is null where the mean size is within the margin. Agreement between methods doesn't show that they're right.", "quantities": [{"quantity": "the free-energy barrier at 25 °C, in kJ/mol, as the largest rise from the separate reactants, their complex or an intermediate", "methods_and_checks": ["Each cluster is a free molecule, whose name gives the bond that breaks after a dash, or as atoms 1 and 2 of its SMILES, and one step's rate isn't a film's etch rate. The functionals' values are def2-TZVPD single points by PySCF 2.15.1, in SMD water unless another continuum is named, on B3LYP-D4's structures, which a learned potential proposed, and with B3LYP-D4's vibrations. Any CCSD(T) is Psi4 1.11's DLPNO, with MP2's correction to the basis limit and ωB97M-V's solvation. The separate reactants are the cluster alone, and the etchant with its waters, each at 1 mol/L but for water, which is pure. Every method's barrier is along the path whose top is the lowest found by ωB97M-V, though it may start from a minimum beside that path, and every method's highest free energy is on that same path, which needn't be the lowest by the other methods. These calculations missed their check against measurements. ωB97M-V's barriers are 13 kJ/mol (17%) off on average for molecules in water, and order 49 of 53 clearly different pairs rightly, but its differences are about as far off as the measured ones are large. Against films' etch rates it's 27 kJ/mol (30%) off for Si, Ge and their compounds, and 44 (54%) too low for metals' oxides. It orders only 24 of 35 clear pairs of films rightly, and wrongly makes nitride faster than silica in dilute HF, and Ge slower than Si in H₂O₂.", "In our oxidations by peroxides, ωB97M-V is on average 14 kJ/mol (about 12% of the barrier) above CCSD(T) at 100 highest saddles whose O–O is over 1.7 Å, by up to 49, but on average level with it at 292 shorter ones. So a barrier with a long O–O is probably too high, and its choice between two mechanisms with unlike O–O lengths is unreliable.", "The products' complex is the lowest oxidised form that was found, which may lie further steps beyond the last saddle.", "The etchant's parts start together, and the cost of bringing them together from a dilute bath is left out."], "members": [{"member": "GeH₃–SiH₃", "note": "Oxidation in several steps. Its zero leaves out the coming together of F⁻ and H₂O₂ from a dilute bath, whose free energy is −6 kJ/mol by ωB97M-V at 1 mol/L, from three waters round each.", "ωB97M-V": 113.4, "PBE0-D3(BJ)": 110.4, "r²SCAN-D4": 77.3, "LC-ωPBE-D3(BJ)": 155.6, "ωB97M-V in C-PCM": 100.3}, {"member": "GeH₂(OH)–SiH₃", "note": "Oxidation in several steps. Its zero leaves out the coming together of F⁻ and H₂O₂ from a dilute bath, whose free energy is −6 kJ/mol by ωB97M-V at 1 mol/L, from three waters round each.", "ωB97M-V": 98.6, "PBE0-D3(BJ)": 85.4, "r²SCAN-D4": 69.9, "LC-ωPBE-D3(BJ)": 124.1, "ωB97M-V in C-PCM": 78.2}, {"member": "GeH(OH)₂–SiH₃", "note": "Oxidation in several steps. Its zero leaves out the coming together of F⁻ and H₂O₂ from a dilute bath, whose free energy is −6 kJ/mol by ωB97M-V at 1 mol/L, from three waters round each.", "ωB97M-V": 82.4, "PBE0-D3(BJ)": 76.3, "r²SCAN-D4": 71.4, "LC-ωPBE-D3(BJ)": 116.9, "ωB97M-V in C-PCM": 67.4}, {"member": "Ge(OH)₃–SiH₃", "note": "Oxidation in several steps. Its zero leaves out the coming together of F⁻ and H₂O₂ from a dilute bath, whose free energy is −6 kJ/mol by ωB97M-V at 1 mol/L, from three waters round each. Its record lists a doubt.", "ωB97M-V": 89.3, "PBE0-D3(BJ)": 72.7, "r²SCAN-D4": 51.8, "LC-ωPBE-D3(BJ)": 110.8, "ωB97M-V in C-PCM": 95.2}], "agreement": {"margin": 4.0, "all methods": {"on_each_member's_sign": {"agree": 4, "disagree": 0}, "on_each_pair's_order": {"agree": 3, "disagree": 2, "too_close_to_tell": 1}}, "PBE0-D3(BJ) against ωB97M-V": {"on_each_member's_sign": {"agree": 4, "disagree": 0}, "on_each_pair's_order": {"agree": 5, "disagree": 0, "too_close_to_tell": 1}, "mean_difference": -9.72, "mean_absolute_difference_as_percent_of_the_mean_size": 10.1, "mean_absolute_difference_in_changes_between_members_as_percent_of_their_mean_size": 46.8}, "r²SCAN-D4 against ωB97M-V": {"on_each_member's_sign": {"agree": 4, "disagree": 0}, "on_each_pair's_order": {"agree": 4, "disagree": 1, "too_close_to_tell": 1}, "mean_difference": -28.3, "mean_absolute_difference_as_percent_of_the_mean_size": 29.5, "mean_absolute_difference_in_changes_between_members_as_percent_of_their_mean_size": 84.9}, "LC-ωPBE-D3(BJ) against ωB97M-V": {"on_each_member's_sign": {"agree": 4, "disagree": 0}, "on_each_pair's_order": {"agree": 5, "disagree": 1}, "mean_difference": 30.9, "mean_absolute_difference_as_percent_of_the_mean_size": 32.2, "mean_absolute_difference_in_changes_between_members_as_percent_of_their_mean_size": 69.5}, "ωB97M-V in C-PCM against ωB97M-V": {"on_each_member's_sign": {"agree": 4, "disagree": 0}, "on_each_pair's_order": {"agree": 5, "disagree": 1}, "mean_difference": -10.6, "mean_absolute_difference_as_percent_of_the_mean_size": 14.2, "mean_absolute_difference_in_changes_between_members_as_percent_of_their_mean_size": 79.0}}}, {"quantity": "the path's highest free energy above the separate reactants at 25 °C, in kJ/mol", "methods_and_checks": ["Each cluster is a free molecule, whose name gives the bond that breaks after a dash, or as atoms 1 and 2 of its SMILES, and one step's rate isn't a film's etch rate. The functionals' values are def2-TZVPD single points by PySCF 2.15.1, in SMD water unless another continuum is named, on B3LYP-D4's structures, which a learned potential proposed, and with B3LYP-D4's vibrations. Any CCSD(T) is Psi4 1.11's DLPNO, with MP2's correction to the basis limit and ωB97M-V's solvation. The separate reactants are the cluster alone, and the etchant with its waters, each at 1 mol/L but for water, which is pure. Every method's barrier is along the path whose top is the lowest found by ωB97M-V, though it may start from a minimum beside that path, and every method's highest free energy is on that same path, which needn't be the lowest by the other methods. These calculations missed their check against measurements. ωB97M-V's barriers are 13 kJ/mol (17%) off on average for molecules in water, and order 49 of 53 clearly different pairs rightly, but its differences are about as far off as the measured ones are large. Against films' etch rates it's 27 kJ/mol (30%) off for Si, Ge and their compounds, and 44 (54%) too low for metals' oxides. It orders only 24 of 35 clear pairs of films rightly, and wrongly makes nitride faster than silica in dilute HF, and Ge slower than Si in H₂O₂.", "In our oxidations by peroxides, ωB97M-V is on average 14 kJ/mol (about 12% of the barrier) above CCSD(T) at 100 highest saddles whose O–O is over 1.7 Å, by up to 49, but on average level with it at 292 shorter ones. So a barrier with a long O–O is probably too high, and its choice between two mechanisms with unlike O–O lengths is unreliable.", "The products' complex is the lowest oxidised form that was found, which may lie further steps beyond the last saddle.", "The etchant's parts start together, and the cost of bringing them together from a dilute bath is left out."], "members": [{"member": "GeH₃–SiH₃", "ωB97M-V": 113.4, "PBE0-D3(BJ)": 110.4, "r²SCAN-D4": 77.3, "LC-ωPBE-D3(BJ)": 155.6, "ωB97M-V in C-PCM": 100.3}, {"member": "GeH₂(OH)–SiH₃", "ωB97M-V": 98.6, "PBE0-D3(BJ)": 85.4, "r²SCAN-D4": 69.9, "LC-ωPBE-D3(BJ)": 124.1, "ωB97M-V in C-PCM": 78.2}, {"member": "GeH(OH)₂–SiH₃", "ωB97M-V": 82.4, "PBE0-D3(BJ)": 76.3, "r²SCAN-D4": 71.4, "LC-ωPBE-D3(BJ)": 116.9, "ωB97M-V in C-PCM": 67.4}, {"member": "Ge(OH)₃–SiH₃", "ωB97M-V": 58.6, "PBE0-D3(BJ)": 60.4, "LC-ωPBE-D3(BJ)": 110.8, "ωB97M-V in C-PCM": 45.0}]}]}